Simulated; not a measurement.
{"reaction": "MoCl4 + CH3OH → Mo(CH3O)Cl3 + HCl", "what": "Protolysis in the gas: the CH3O of CH3OH takes the place of Cl on Mo, and that leaves with its H.", "about": "One reaction of two uncharged molecules in the gas. The first is a precursor for atomic layer or chemical vapour deposition, a fragment of one or the product of its earlier exchanges, and the other a co-reactant, etchant, by-product or radical that it may meet. Such reactions run where doses overlap, and are only analogues of those on a surface. The reaction was listed by rule, so the same pair may react faster in another way, and its molecules may never have been made. Each is taken as a monomer, though some, such as BH3 and many of Al's, dimerise. Formulas show which atoms are joined, and no multiple bonds.", "method": {"program": "PySCF 2.15.1, in Gaussian basis sets with density fitting. Elements beyond Kr have scalar-relativistic core potentials, and lighter ones no relativity.", "search": "The learned potential OrbMol-v2 searched each molecule's shapes, conformers and spins. It sought the path from random guesses with the bonds half made, and by drawing the free molecules together, and followed each saddle down on both sides. Isomers of one complex are taken to interconvert freely.", "structures": "The lowest few forms of each molecule and the lowest path's saddles were relaxed in ωB97X-D3(BJ), in def2-TZVP with def2-SVP on C and H. So were that path's intermediates, and the reactants' complex and the deepest one where the potential binds them by over 34 kJ/mol, in one whole spin. That functional also gave the harmonic vibrations (by finite differences), the dipoles, the Mayer bond orders and the Hirshfeld charges, whose free atoms are spherical, spin-restricted Hartree–Fock ones.", "energies": "Single points on those structures in def2-TZVPD, with no counterpoise correction. ωB97M-V is the main method, and each molecule has the spin that is lowest in it. Open shells are unrestricted, and so is a singlet saddle, pair's complex or molecule with a partly filled d shell, where ωB97X-D3(BJ) finds that lower. Those states were tested for stability only in that functional, from which the others start. The d⁰ molecules of Cr, Ru and Os were tested too, unless a doubt says otherwise, but are taken as open shells only where all four functionals prefer that by 8 kJ/mol or more, since exact exchange favours it. Other singlet molecules are restricted and untested. r²SCAN has no exact exchange, and usually puts barriers too low. Spin–orbit coupling is left out, but for the levels of free O, OH and halogen atoms, which are from separate first-order PBE0 runs in our DFT code.", "CCSD(T)": "On restricted Hartree–Fock orbitals with a frozen core, in def2-TZVPP, plus MP2's change on going to def2-QZVPP. It isn't extrapolated to a complete basis. Transition metals' outer s and p shells, and the d shells of Ga to Br and In to I, are correlated in these valence bases with no counterpoise correction, which overbinds their saddles and complexes (by up to 26 kJ/mol, or 39%, in a few tests in MP2).", "thermal_terms": "Ideal gases at 1 bar, of rigid rotors with unscaled harmonic vibrations, each in one conformer. The entropy of modes under about 100 cm⁻¹ is damped by Grimme's formula. All the methods share these terms.", "rates": "Transition-state theory from the free reactants over each saddle, with Eckart's tunnelling. That is in series with their meeting, as hard spheres 5 Å across, and with the products' parting, by detailed balance with such a meeting (or for a single product, with its falling apart at kT/h). They're forward rates, in the limit of high pressure, with any complex in a steady state. An error of 10 kJ/mol changes one eightfold at 300 °C. The shared entropies' error can be tenfold too, and isn't in the spread."}, "known_errors": ["Against measurements on small molecules, ωB97M-V missed three of our five marks. Its reaction enthalpies are off by 7 kJ/mol on average (8%) in 27 cases with no transition metal, which passed, and by 20 (24%) in 14 with one, which missed. Its 16 rates of abstraction are off threefold on average, which passed. Its 12 other rates are off twentyfold, and their changes between like cases by 106%, which missed. The worst are its only two of transition metals: Ti(NMe2)4 with NH3 is ten million times too slow, for no known reason, and Fe(CO)4 with H2, which changes spin, 20,000 times too fast. Its 20 activation energies are off by 7 kJ/mol (42%), which missed. In that order CCSD(T), which lacks that Ti case, is off by 6%, 16%, elevenfold, eightfold and 21%. Four more cases have no calculated rate. Nearly all the rates are of silanes and germanes, and none is of Mo, W, Ru, Rh or Ir, nor of an exchange between centres, a silylation, an addition to an oxo or a transfer of O.", "In 47 random cases with a rate, most of them small, a separate search from other random starts gave one over ten times higher in 1 (2%), by 300,000 times, and over ten times lower in 2.", "DFT refines only the potential's lowest saddle for a stage, unless that fails. "], "molecules": {"MoCl4": {"spin": "triplet", "other_spins_over_it_kJ_mol": {"singlet, as one determinant that mixes spins (⟨S²⟩ is 1.00 in ωB97M-V), so the pure spin's gap can be twice this": {"ωB97M-V": 33.9, "PW6B95-D3(BJ)": 32.3, "PBE0-D3(BJ)": 35.2, "r²SCAN-D4": 42.2}}, "reacting_bonds": ["Mo–Cl 2.22 Å, order 1.12"], "charges_e": ["Mo +0.61"], "dipole_D": 0.01, "symmetry_number": 12}, "CH3OH": {"spin": "singlet", "reacting_bonds": ["H–O 0.96 Å, order 0.98"], "dipole_D": 1.78, "symmetry_number": 1}, "Mo(CH3O)Cl3": {"spin": "triplet", "other_spins_over_it_kJ_mol": {"singlet, as one determinant that mixes spins (⟨S²⟩ is 0.98 in ωB97M-V), so the pure spin's gap can be twice this": {"ωB97M-V": 34.9, "PW6B95-D3(BJ)": 32.7, "PBE0-D3(BJ)": 34.8, "r²SCAN-D4": 40.4}}, "reacting_bonds": ["Mo–O 1.82 Å, order 1.06"], "charges_e": ["Mo +0.68"], "dipole_D": 3.46, "symmetry_number": 1}, "HCl": {"spin": "singlet", "reacting_bonds": ["H–Cl 1.28 Å, order 0.99"], "dipole_D": 1.26, "symmetry_number": 1}}, "reaction_enthalpy_at_298_K_kJ_mol": {"ωB97M-V": 8.7, "PW6B95-D3(BJ)": 16.4, "PBE0-D3(BJ)": 17.0, "r²SCAN-D4": 13.7, "CCSD(T)": 9.4, "range": "8.3 kJ/mol, 64% of their mean size", "signs": "agree"}, "of_which_zero_point_kJ_mol": -10.6, "reaction_entropy_at_298_K_J_mol_K": 5.5, "ωB97M-V_reaction_free_energy_at_1_bar_kJ_mol": {"100 °C": 7.1, "200 °C": 7.1, "300 °C": 7.0, "400 °C": 6.8}, "paths": [{"whole_spin": "triplet", "tries": 192, "path": "The lowest found. A lower one may exist.", "stages": [{"saddle_between": "the reactants' complex and the products' complex, by descents in DFT", "imaginary_mode_cm-1": "802i", "enthalpy_over_the_free_reactants_at_298_K_kJ_mol": {"ωB97M-V": -4.2, "PW6B95-D3(BJ)": 4.1, "PBE0-D3(BJ)": -4.2, "r²SCAN-D4": -9.5, "CCSD(T)": -5.2, "range": "13.6 kJ/mol, of values near zero", "signs": "differ"}, "of_which_zero_point_kJ_mol": -9.2, "entropy_at_298_K_J_mol_K": -152.2, "parting": ["Mo–Cl 2.60 Å, order 0.51", "H–O 1.32 Å, order 0.29"], "forming": ["Mo–O 1.93 Å, order 0.74", "H–Cl 1.47 Å, order 0.62"], "charge_on_the_first_reactants_atoms_e": -0.09, "spin_on_them": 1.95, "structure_Å": "Mo 0.00 0.00 0.00; Cl 1.46 -0.51 1.60; Cl -1.93 -1.11 0.01; Cl 1.00 -1.19 -1.67; Cl -1.01 1.92 1.43; C 0.67 2.17 -2.14; H 0.90 1.31 -2.79; H -0.07 2.82 -2.63; H 1.59 2.73 -1.93; O 0.12 1.70 -0.91; H -0.46 2.28 0.12"}], "lowest_complexes_found": [{"what": "the reactants' complex", "enthalpy_over_the_free_reactants_at_298_K_kJ_mol": {"ωB97M-V": -78.6, "PW6B95-D3(BJ)": -70.2, "PBE0-D3(BJ)": -70.5, "r²SCAN-D4": -71.6, "range": "8.4 kJ/mol, 12% of their mean size", "signs": "agree"}, "entropy_at_298_K_J_mol_K": -145.4, "parting": ["Mo–Cl 2.25 Å, order 1.03", "H–O 0.97 Å, order 0.94"], "forming": ["Mo–O 2.26 Å, order 0.28", "H–Cl 2.67 Å, order 0.00"], "charge_on_the_first_reactants_atoms_e": -0.19, "spin_on_them": 1.96}]}], "rates": {"°C": [100, 200, 300, 400], "log10_rate_constant_cm3_per_molecule_and_s": {"ωB97M-V": [-13.8, -13.8, -13.7, -13.6], "PW6B95-D3(BJ)": [-15.0, -14.7, -14.5, -14.3], "PBE0-D3(BJ)": [-13.8, -13.8, -13.7, -13.6], "r²SCAN-D4": [-13.1, -13.2, -13.2, -13.2], "CCSD(T)": [-13.7, -13.7, -13.6, -13.6], "range": [1.9, 1.5, 1.3, 1.1]}, "ωB97M-V_log10_chance_per_collision": [-4.4, -4.4, -4.4, -4.4], "ωB97M-V_limited_at_300_°C_by": "a saddle", "ωB97M-V_tunnelling_factor_at_the_highest_saddle": [1.0, 1.0, 1.0, 1.0]}, "run_times": ["search over shapes, conformers and spins, with the learned potential OrbMol-v2, 4 runs (2 to 9 atoms): 10 to 30 s each on 4 vCPUs (AMD EPYC).", "ωB97X-D3(BJ) relaxations and vibrations, and single points in four functionals, in PySCF (5 atoms): 1,090 s on 16 vCPUs (AMD EPYC).", "ωB97X-D3(BJ) relaxations and vibrations, and single points in four functionals, in PySCF, 2 runs (2 to 6 atoms): 8 to 31 s each on 4 vCPUs (AMD EPYC).", "ωB97X-D3(BJ) relaxations and vibrations, and single points in four functionals, in PySCF (9 atoms): 1,926 s on 8 vCPUs (AMD EPYC).", "search for a reaction's path, with the learned potential OrbMol-v2, 2 runs (11 atoms): 198 to 213 s each on 16 vCPUs (AMD EPYC, Intel Xeon).", "ωB97X-D3(BJ) saddle search and vibrations, and single points in four functionals, in PySCF (11 atoms): 3,163 s on 8 vCPUs (AMD EPYC).", "ωB97X-D3(BJ) relaxation of a complex, its vibrations, and single points in four functionals, in PySCF (11 atoms): 1,405 s on 8 vCPUs (Intel Xeon).", "CCSD(T) in a triple-zeta basis, and MP2 in that and a quadruple-zeta one, in PySCF (11 atoms): 15,917 s on 32 vCPUs (AMD EPYC).", "CCSD(T) in a triple-zeta basis, and MP2 in that and a quadruple-zeta one, in PySCF, 2 runs (5 to 9 atoms): 1,144 to 3,748 s each on 16 vCPUs (AMD EPYC, Intel Xeon).", "CCSD(T) in a triple-zeta basis, and MP2 in that and a quadruple-zeta one, in PySCF, 2 runs (2 to 6 atoms): 4 to 21 s each on 4 vCPUs (AMD EPYC)."]}